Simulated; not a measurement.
{"series": "O replaced by 2 Cl (4/3 for each (1×1) cell), on bare (-111) faces of the class: oxide", "what_changes": "the material, and with it the slab's cell and thickness", "about": "These values are gathered from the members' own records, and the series may have further members that aren't given here. A pair of members is compared in the methods that have both. The methods disagree on it if two put it in opposite orders, each by more than any stated margin, and it's otherwise too close to tell if one is within that margin. Signs are counted likewise. A percentage is null where the mean size is within the margin. Agreement between methods doesn't show that they're right.", "quantities": [{"quantity": "the mean energy of O(surface) + 2 HCl(g) → 2 Cl(surface) + H₂O(g), in eV", "methods_and_checks": ["r²SCAN+rVV10, on the lowest structures that a search on learned potentials and DFT's relaxations found. A mean or a change counts from the starting surface. RPBE, rev-vdW-DF2 and HSE06 are single points on the r²SCAN+rVV10 structures and lattice, and of those only rev-vdW-DF2 has dispersion. The cell keeps the untreated lattice, so a modified layer can be strained. Energies have no zero-point, thermal or spin–orbit terms, and none is a barrier. These values haven't been checked against measurements."], "members": [{"member": "bare monoclinic HfO₂(-111), at 3.1 per nm²", "note": "The added atoms lie on the surface, and break none of its back bonds.", "r²SCAN+rVV10": -1.83, "RPBE": -0.77, "rev-vdW-DF2": -1.53, "HSE06": -1.44}, {"member": "bare monoclinic ZrO₂(-111), at 3.0 per nm²", "note": "The added atoms lie on the surface, and break none of its back bonds.", "r²SCAN+rVV10": -1.86, "RPBE": -0.83, "rev-vdW-DF2": -1.59, "HSE06": -1.5}], "agreement": {"margin": 0.03, "all methods": {"on_each_member's_sign": {"agree": 2, "disagree": 0}, "on_each_pair's_order": {"agree": 0, "disagree": 0, "too_close_to_tell": 1}}, "RPBE against r²SCAN+rVV10": {"on_each_member's_sign": {"agree": 2, "disagree": 0}, "on_each_pair's_order": {"agree": 0, "disagree": 0, "too_close_to_tell": 1}, "mean_difference": 1.05, "mean_absolute_difference_as_percent_of_the_mean_size": 56.6, "mean_absolute_difference_in_changes_between_members_as_percent_of_their_mean_size": 100.0}, "rev-vdW-DF2 against r²SCAN+rVV10": {"on_each_member's_sign": {"agree": 2, "disagree": 0}, "on_each_pair's_order": {"agree": 0, "disagree": 0, "too_close_to_tell": 1}, "mean_difference": 0.285, "mean_absolute_difference_as_percent_of_the_mean_size": 15.4, "mean_absolute_difference_in_changes_between_members_as_percent_of_their_mean_size": 100.0}, "HSE06 against r²SCAN+rVV10": {"on_each_member's_sign": {"agree": 2, "disagree": 0}, "on_each_pair's_order": {"agree": 0, "disagree": 0, "too_close_to_tell": 1}, "mean_difference": 0.375, "mean_absolute_difference_as_percent_of_the_mean_size": 20.3, "mean_absolute_difference_in_changes_between_members_as_percent_of_their_mean_size": 100.0}}}, {"quantity": "the rise of the vacuum level over the slab's inside, in eV", "methods_and_checks": ["r²SCAN+rVV10, on the lowest structures that a search on learned potentials and DFT's relaxations found. A mean or a change counts from the starting surface. RPBE, rev-vdW-DF2 and HSE06 are single points on the r²SCAN+rVV10 structures and lattice, and of those only rev-vdW-DF2 has dispersion. The cell keeps the untreated lattice, so a modified layer can be strained. Energies have no zero-point, thermal or spin–orbit terms, and none is a barrier. These values haven't been checked against measurements."], "members": [{"member": "bare monoclinic HfO₂(-111), at 3.1 per nm²", "r²SCAN+rVV10": 1.13, "RPBE": 1.16, "rev-vdW-DF2": 1.03, "HSE06": 1.17}, {"member": "bare monoclinic ZrO₂(-111), at 3.0 per nm²", "r²SCAN+rVV10": 1.26, "RPBE": 1.28, "rev-vdW-DF2": 1.15, "HSE06": 1.28}], "agreement": {"margin": 0.03, "all methods": {"on_each_member's_sign": {"agree": 2, "disagree": 0}, "on_each_pair's_order": {"agree": 1, "disagree": 0}}, "RPBE against r²SCAN+rVV10": {"on_each_member's_sign": {"agree": 2, "disagree": 0}, "on_each_pair's_order": {"agree": 1, "disagree": 0}, "mean_difference": 0.025, "mean_absolute_difference_as_percent_of_the_mean_size": 2.1, "mean_absolute_difference_in_changes_between_members_as_percent_of_their_mean_size": 7.7}, "rev-vdW-DF2 against r²SCAN+rVV10": {"on_each_member's_sign": {"agree": 2, "disagree": 0}, "on_each_pair's_order": {"agree": 1, "disagree": 0}, "mean_difference": -0.105, "mean_absolute_difference_as_percent_of_the_mean_size": 8.8, "mean_absolute_difference_in_changes_between_members_as_percent_of_their_mean_size": 7.7}, "HSE06 against r²SCAN+rVV10": {"on_each_member's_sign": {"agree": 2, "disagree": 0}, "on_each_pair's_order": {"agree": 1, "disagree": 0}, "mean_difference": 0.03, "mean_absolute_difference_as_percent_of_the_mean_size": 2.5, "mean_absolute_difference_in_changes_between_members_as_percent_of_their_mean_size": 15.4}}}]}